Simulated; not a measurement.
{"series": "Adsorption of the fluorocarbons on Si(111), with one CH₃ on each top Si atom", "what_changes": "the carbon frame", "about": "These values are gathered from the members' own records, and the series may have further members that aren't given here. A pair of members is compared in the methods that have both. The methods disagree on it if two put it in opposite orders, each by more than any stated margin, and it's otherwise too close to tell if one is within that margin. Signs are counted likewise. A percentage is null where the mean size is within the margin. Agreement between methods doesn't show that they're right.", "quantities": [{"quantity": "adsorption energy, in eV", "methods_and_checks": ["Plane-wave PAW DFT, with one adsorbate in a periodic slab's cell. A learned potential proposed the poses, r²SCAN+rVV10 relaxed the best, and the other functionals took its lowest structure, which they relaxed again on metals and left as it was elsewhere, so another form may be lower in them. Each value is for the lowest structure found in which the adsorbate stays whole, counted from the clean slab and the free adsorbate, and is negative for binding. A member that reacted in every start, or in effect in its lowest structure, is missing. Reactions weren't searched for and no barrier was calculated, so a member with no remark on a lower product may be only metastable too. Members can also differ in their cell, as each one's coverage shows, and unlike surfaces in their slab's thickness and in how fully they're ended."], "members": [{"member": "CF4", "note": "0.9 per nm²; no bond to the surface; its class is unchecked against measurements", "r²SCAN+rVV10": -0.16, "rev-vdW-DF2": -0.12, "RPBE-D3": -0.1, "HSE06-D3": -0.11, "ωB97M-V": -0.16}, {"member": "C4F6", "note": "0.9 per nm²; no bond to the surface; its class is unchecked against measurements", "r²SCAN+rVV10": -0.37, "rev-vdW-DF2": -0.29, "RPBE-D3": -0.24, "HSE06-D3": -0.28, "ωB97M-V": -0.37}, {"member": "C4F8", "note": "0.9 per nm²; no bond to the surface; its class is unchecked against measurements", "r²SCAN+rVV10": -0.3, "rev-vdW-DF2": -0.23, "RPBE-D3": -0.19, "HSE06-D3": -0.21, "ωB97M-V": -0.3}], "agreement": {"margin": 0.05, "all methods": {"on_each_member's_sign": {"agree": 3, "disagree": 0}, "on_each_pair's_order": {"agree": 2, "disagree": 0, "too_close_to_tell": 1}}, "rev-vdW-DF2 against r²SCAN+rVV10": {"on_each_member's_sign": {"agree": 3, "disagree": 0}, "on_each_pair's_order": {"agree": 3, "disagree": 0}, "mean_difference": 0.0633, "mean_absolute_difference_as_percent_of_the_mean_size": 22.9, "mean_absolute_difference_in_changes_between_members_as_percent_of_their_mean_size": 19.0}, "RPBE-D3 against r²SCAN+rVV10": {"on_each_member's_sign": {"agree": 3, "disagree": 0}, "on_each_pair's_order": {"agree": 2, "disagree": 0, "too_close_to_tell": 1}, "mean_difference": 0.1, "mean_absolute_difference_as_percent_of_the_mean_size": 36.1, "mean_absolute_difference_in_changes_between_members_as_percent_of_their_mean_size": 33.3}, "HSE06-D3 against r²SCAN+rVV10": {"on_each_member's_sign": {"agree": 3, "disagree": 0}, "on_each_pair's_order": {"agree": 3, "disagree": 0}, "mean_difference": 0.0767, "mean_absolute_difference_as_percent_of_the_mean_size": 27.7, "mean_absolute_difference_in_changes_between_members_as_percent_of_their_mean_size": 19.0}, "ωB97M-V against r²SCAN+rVV10": {"on_each_member's_sign": {"agree": 3, "disagree": 0}, "on_each_pair's_order": {"agree": 3, "disagree": 0}, "mean_difference": 0.0, "mean_absolute_difference_as_percent_of_the_mean_size": 0.0, "mean_absolute_difference_in_changes_between_members_as_percent_of_their_mean_size": 0.0}}}]}